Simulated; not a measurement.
{"formula": "La3NiAl5", "space_group": "P-62m", "property": "Bader charges", "method": {"name": "r²SCAN, with Bader's analysis of the density", "program": "our DFT code", "known_error": "In our tests on over 100 crystals, our DFT code's and VASP's mean charges of an element differed by 0.01 e in the median, and by about 0.3 e at most, in perchlorates, where our DFT code's match a calculation with all the electrons."}, "notes": ["Sites are numbered by element in the order of the structure's list, and are given only where an element's atoms differ by 0.05 e or more.", "A Bader charge is not an oxidation state: in a salt it's usually smaller, and in an alloy it also counts how the atoms share the space.", "Our own script averages the atoms' charges, and gives any maximum of the density on a bond between two like atoms of a non-metal or metalloid to those atoms.", "Electrons between the atoms, as in an electride, count as an atom's unless the density has a maximum there."], "values": {"mean_charges_e": {"La": 1.19, "Ni": -1.35, "Al": -0.45}, "charges_of_unlike_sites_e": {"Al1": -0.95, "Al2": -0.11}, "mean_basin_volumes_Å3": {"La": 23.7, "Ni": 21.6, "Al": 22.7}}, "structure": {"cell": {"a": 7.246, "c": 4.539}, "sites": [["La", "3f", 0.3978, 0, 0], ["Ni", "1a", 0, 0, 0], ["Al", "2d", "1/3", "2/3", 0.5], ["Al", "3g", 0.7759, 0, 0.5]], "relaxed_in": "r²SCAN", "starting_structure": "a guess, made by putting other elements into a known structure and scaling its cell"}, "ground_state": {"method": "r²SCAN", "program": "our DFT code", "energy_above_hull_meV_per_atom": 95, "magnetic_order": "none"}, "run_times": {"this_property": ["Our DFT code, r²SCAN single point with Bader charges (9 atoms, 539 k-points): 27 s on 4 vCPUs (AMD EPYC)."]}}